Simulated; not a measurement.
{"material": "F-43m CdS(110) on P-4m2 InGaP₂(100) [zincblende (110)]", "family": "junctions of semiconductors and insulators", "design": {"substrate": "InGaP2", "film": "CdS F-43m", "fit": 1}, "method": "One abrupt interface between two stoichiometric slabs in vacuum, at 0 K, with the film strained to the substrate. Indices are on the axes of each space group's standard setting. Each crystal was relaxed beforehand in r²SCAN+rVV10 in VASP. The learned potential PET-MAD ranked its faces and endings, and with D3 chose the arrangement, and but for magnetic metals and some other magnets set the film's thinning and inner displacements and each slab's far face, which DFT holds as they are. r²SCAN+rVV10 in our DFT code (PAW, 480 eV, dipole correction) relaxed up to 6 Å on each side of the interface, and the same atoms of each slab alone, for up to three pairs of endings. The values are those of the pair with the highest work of separation less the cost of its two cuts, which is the potential's less what the bare slabs gain in DFT. Band edges are those of the unstrained bulk crystals in HSE06, plus any spin–orbit shift from r²SCAN in VASP, lined up by the atoms' potentials in each slab's middle, and followed to the interface along any field there.", "check_against_measurements": {"summary": "The valence offsets were compared with published measurements on 103 pairs, whatever face was measured, and the conduction offsets on 40, many of them derived from measured gaps. They were 0.91 and 0.93 eV off (root mean square). Half of the valence offsets were within 0.38 eV, but 19 missed by over 1 eV, and the worst by 3.9 eV. Sorted afterwards, those with a face that is said to be made neutral by a partly filled plane, or with a warning of a field, did no better than predicting no change, and those with a gap of over 6 eV were about 1.2 eV off. The work and the dipole are unchecked. About a fifth of the library was added after this comparison: most of its magnets, ordered alloys and semimetals, every crystal of over 24 atoms, and those with Pr, Nd or a noble gas.", "properties": {"valence offset": {"bar": "missed, with a mean error in a change of 0.92 eV, against a bar of 0.35 and 1.76 for predicting no change", "least_change_taken_as_resolved": "0.95 eV"}, "conduction offset": {"bar": "missed, with a mean error in a change of 0.70 eV, against a bar of 0.35 and 1.42 for predicting no change", "least_change_taken_as_resolved": "0.95 eV"}}}, "known_limit": "Our DFT code often warns that a k-mesh, which is shifted off Γ, lacks the crystal's symmetry. For 107 bulk crystals with that warning, the HSE06 gaps were within 0.1 eV of VASP's. Its effect on the slabs is untested.", "warnings": ["Under this face, InGaP₂'s ordered cell has planes with unlike shares of In and Ga, where a random alloy's are alike. So its bare levels and the values belong to this ordering and ending, and needn't be the alloy's.", "InGaP₂ is a small ordered cell, which stands for a crystal whose mixed atoms are usually disordered. Its gap and band edges may differ from a random one's by a few tenths of an eV.", "Nothing tests how far the two crystals would react in time, or whether this interface could be grown. Other faces, endings or oxygen contents can give very different values."], "substrate": {"formula": "InGaP2", "space_group": "P-4m2", "lattice_lengths_A": [3.985, 3.985, 5.709], "face": "(100)", "cells_in_the_ending": 1, "outer_planes_before_relaxing": "GaP, InP at 2.0 Å", "on_the_relaxed_bare_face": "each element's outermost atom lies at a depth of 0.0 Å for P, 0.7 Å for Ga and 2.1 Å for In", "hse06_gap_eV": 1.78, "r2scan_rvv10_gap_without_spin_orbit_coupling_eV": 1.39, "spin_orbit_coupling_included": true, "bare_ionisation_energy_eV": 5.76, "bare_electron_affinity_eV": 3.98}, "film": {"formula": "CdS", "space_group": "F-43m", "lattice_lengths_A": [5.862, 5.862, 5.862], "face": "(110)", "cells_in_the_ending": 1, "outer_planes_before_relaxing": "CdS, CdS at 2.1 Å", "on_the_relaxed_bare_face": "each element's outermost atom lies at a depth of 0.0 Å for S and 0.7 Å for Cd", "note": "The lattice lengths are the unstrained crystal's, and the bare levels the strained film's.", "hse06_gap_eV": 2.11, "r2scan_rvv10_gap_without_spin_orbit_coupling_eV": 1.5, "spin_orbit_coupling_included": true, "bare_ionisation_energy_eV": 6.67, "bare_electron_affinity_eV": 4.56}, "fit": "1 cell of CdS(110) on 1 of InGaP₂(100), with [1-10] along [010], in 22.7 Å² and 46 atoms; the film is strained by −2.6% and −3.9% in the plane and +3.5% along its normal", "values": {"valence_offset_eV": -1.02, "conduction_offset_eV": -0.69, "work_of_separation_J_per_m2": 1.5, "shortest_distance_across_A": 2.35, "interface_dipole_eV": -0.12, "alignment": "staggered (type II), with the lower conduction edge in CdS and the higher valence edge in InGaP₂"}, "standard_errors": {"valence_offset_eV": 0.04, "conduction_offset_eV": 0.04, "interface_dipole_eV": 0.21, "shortest_distance_across_A": 0.08}, "definitions": {"valence_offset_eV": "The film's valence edge less the substrate's.", "conduction_offset_eV": "The film's conduction edge less the substrate's.", "work_of_separation_J_per_m2": "The energy to part the interface into two relaxed slabs, with the film still strained.", "shortest_distance_across_A": "The shortest distance between an atom of the substrate and one of the film.", "interface_dipole_eV": "How far joining raises the film's levels against the substrate's, from where a common vacuum level puts them.", "standard_errors": "Rough allowances for tied endings, a field in a slab, charge in r²SCAN's bands or a semimetal's gap on the k-mesh. They aren't statistical, and leave out the method's own error."}, "search": ["the learned potential PET-MAD, with D3's dispersion, relaxed 32 placings of 2 pairs of endings, and has a work of separation of 1.49 J/m² for this one", "InGaP₂ ends, before relaxing and in one cell of its face, in GaP, InP at 2.0 Å", "CdS ends, before relaxing and in one cell of its face, in CdS, CdS at 2.1 Å", "InGaP₂'s indices are on its ordered cell's axes, and its (100) is the (110) face of its parent zincblende"], "other_endings": ["in the same DFT with InGaP₂ ending in InP, GaP at 2.0 Å, which ranks 0.00 J/m² behind: valence offset −0.95 eV, conduction offset −0.62 eV, dipole +0.30 eV and work of separation 1.50 J/m², with a bare ionisation energy of 5.42 eV for InGaP₂ and Cd–P nearest across (its joined cell's furthest atom, of Cd, moved 0.13 Å)", "another pair of endings ties with the first, in this ranking or in the potential's alone, so its values could have come first"], "bonding": "shortest distance across 2.35 Å (S–Ga, the film's atom first); contacts within 1.17 times their covalent radii and 0.7 Å of both atoms' shortest: S–Ga 4.4 per nm² at 2.35 Å, Cd–P 4.4 per nm² at 2.49 Å", "structure": {"cell_A": [[3.985, 0.0, 0.0], [0.0, 5.709, 0.0], [0.0, 0.0, 60.48]], "symbols": "In P Ga P In P Ga P In P Ga P In P Ga P In P Ga P In P Ga P Cd S Cd S Cd S Cd S Cd S Cd S Cd S Cd S Cd S Cd S Cd S", "substrate_atoms": 24, "positions_from_the_learned_potential_A": [[3.98, 5.31, 7.99], [1.99, 3.95, 7.43], [1.99, 2.84, 9.54], [0.0, 1.53, 9.57], [0.0, 5.7, 11.6], [1.99, 4.13, 11.57], [1.99, 2.85, 13.57], [0.0, 1.55, 13.57], [0.0, 0.0, 15.56], [1.99, 4.16, 15.56], [1.99, 2.85, 17.55], [0.0, 1.55, 17.55], [0.0, 0.0, 19.54], [1.99, 4.16, 19.54], [1.99, 2.85, 21.54], [0.0, 1.55, 21.54], [0.0, 0.0, 23.53], [1.99, 4.16, 23.53], [1.99, 2.85, 25.52], [3.98, 1.55, 25.52], [3.98, 0.01, 27.52], [1.99, 4.17, 27.49], [1.99, 2.79, 29.42], [3.98, 1.53, 29.53], [3.97, 5.1, 52.37], [1.97, 3.87, 53.05], [1.97, 2.68, 50.85], [3.97, 1.16, 50.65], [3.97, 5.49, 48.54], [1.97, 3.96, 48.63], [1.97, 2.69, 46.45], [3.96, 1.16, 46.45], [3.97, 5.54, 44.31], [1.97, 4.01, 44.31], [1.97, 2.69, 42.16], [3.96, 1.16, 42.16], [3.97, 5.54, 40.02], [1.97, 4.01, 40.02], [1.97, 2.69, 37.87], [3.96, 1.16, 37.87], [3.97, 5.52, 35.77], [1.98, 3.99, 35.71], [1.98, 2.67, 33.57], [3.97, 1.14, 33.63], [3.98, 5.63, 31.43], [1.99, 4.04, 31.41]], "relaxed_positions_A": [[3.98, 5.31, 7.99], [1.99, 3.95, 7.43], [1.99, 2.84, 9.54], [0.0, 1.53, 9.57], [0.0, 5.7, 11.6], [1.99, 4.13, 11.57], [1.99, 2.85, 13.57], [0.0, 1.55, 13.57], [0.0, 0.0, 15.56], [1.99, 4.16, 15.56], [1.99, 2.85, 17.55], [0.0, 1.55, 17.55], [0.0, 0.0, 19.54], [1.99, 4.16, 19.54], [1.99, 2.85, 21.54], [0.0, 1.55, 21.54], [0.0, 0.0, 23.53], [1.99, 4.16, 23.53], [1.99, 2.85, 25.51], [3.98, 1.55, 25.52], [3.98, 0.01, 27.53], [1.99, 4.17, 27.5], [1.99, 2.79, 29.42], [3.98, 1.53, 29.54], [3.97, 5.1, 52.38], [1.98, 3.86, 53.07], [1.98, 2.68, 50.87], [3.97, 1.15, 50.67], [3.97, 5.49, 48.55], [1.98, 3.96, 48.64], [1.98, 2.68, 46.47], [3.97, 1.15, 46.46], [3.97, 5.53, 44.32], [1.98, 4.01, 44.32], [1.98, 2.68, 42.18], [3.97, 1.15, 42.17], [3.97, 5.53, 40.03], [1.98, 4.01, 40.03], [1.98, 2.68, 37.89], [3.97, 1.15, 37.88], [3.97, 5.51, 35.77], [1.98, 3.99, 35.73], [1.98, 2.67, 33.57], [3.97, 1.14, 33.65], [3.98, 5.63, 31.45], [1.99, 4.04, 31.42]], "largest_force_eV_per_A": 0.02}, "run_times": ["structure search with the learned potential PET-MAD and D3 (46 atoms): 127 s on 16 vCPUs (Intel Xeon).", "r²SCAN+rVV10 potentials and edges of a bulk crystal in our DFT code, 2 runs (2 to 4 atoms): 5 to 13 s each on 16 vCPUs (AMD EPYC, Intel Xeon).", "HSE06 band edges of a bulk crystal in our DFT code, 2 runs (2 to 4 atoms): 7 to 8 s each on 16 vCPUs (AMD EPYC, Intel Xeon).", "r²SCAN+rVV10 relaxation of a slab in our DFT code, 5 runs (22 to 46 atoms): 16 to 100 s each on 16 vCPUs (AMD EPYC, Intel Xeon).", "r²SCAN+rVV10 single point of a slab in our DFT code, 5 runs (22 to 46 atoms): 13 to 42 s each on 16 vCPUs (AMD EPYC)."]}